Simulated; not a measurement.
{"title": "Ordered monolayers of R–PO(OH)₂ (R = 11-hydroxyundecyl) on bare NiAl(110)", "method": "Plane-wave PAW DFT in VASP 6.6.1, at 0 K with no vibrations. rev-vdW-DF2 relaxed the structures, and r²SCAN+rVV10, optB88-vdW and BEEF-vdW are single points on those. The three vdW-DFs use VASP's recommended PAW datasets at 500 eV, and r²SCAN+rVV10 harder ones at 600 eV. The single points have real-space projectors, a dipole correction and on a metal a finer mesh of k-points than the relaxations. Smearing is Gaussian, of 0.15 eV on a metal and otherwise 0.03, and energies are extrapolated to none. At each density, rigid molecules with extended chains were packed from random starts, the learned potential PET-MAD-S with D3 relaxed and varied the best of those, and DFT relaxed the lowest few. The free molecule is the lowest of up to four conformers, with its chain extended. A second search on the potential began from the lowest arrangements of the heads and their protons that it had found with ethyl tails.", "known_errors": "This kind of calculation missed our marks against measured monolayers, each of which was compared at its measured density, or else at the one with the lowest energy per molecule. For 33 layers the change of work function was off by 0.5 to 0.6 eV (69 to 87%, by the functional), mostly too negative, which is about as poor as guessing one value. Only 8 of those were measured from a clean face, and there rev-vdW-DF2 was off by 0.4 eV (56%). The tilts of 22 were off by 23° (109%), mostly too large. The thicknesses of 13 were off by 18%, and the densities of 18 by 19%, both mostly too small. The energies are unchecked. A second, harder search of 55 random layers found a packing over 0.1 eV lower for 3 of them, by up to 0.3 eV (16%). It moved their changes of work function, which depend strongly on the packing, by about 0.14 eV (12%) on average, and by up to 1.6 eV. Finer k-points moved 16 layers' energies by at most 0.02 eV (0.3% on average). The layer is a perfect crystal with at most three molecules in its cell, on a flat face. So small a cell can space the heads unevenly, which overstates a layer's crowding. A real layer has disordered chains, domains and pinholes, and may rebuild the face, as thiolates do on Cu, Ag and Au by binding adatoms. The search started from the stated form of the head, with acidic protons free to move, so another form may be lower. No barrier to forming the layer, or to its falling apart, was calculated. The energies leave out the entropy that a gas loses on binding, and any solvent, so they don't by themselves say which density forms. ", "face": {"name": "bare NiAl(110)", "made": "The slab was cut from the bulk crystal, with 4 atomic layers. The lowest 2 are held at the bulk's places. It keeps the lattice constants of r²SCAN+rVV10, and was relaxed again in each layer's own cell."}, "molecule": {"formula": "C₁₁H₂₅O₄P", "smiles": "OP(=O)(O)CCCCCCCCCCCO", "R": "11-hydroxyundecyl"}, "equation": "R–PO(OH)₂ → RPO₃H* + ½ H₂", "notation": "* marks what is on the face, and a negative energy is downhill from the clean face and the gas. A tilt is from the face's normal, and the thickness runs from the clean face's highest atom to each molecule's highest, both other than H, and is averaged over the cell's molecules. The change of work function is that of the vacuum level over the face, against that under the slab.", "layers": [{"molecules_per_nm²": 4.33, "area_per_molecule_Å²": 23.1, "molecules_in_the_cell": 1, "k_points": "9×9", "energy_of_the_equation_per_molecule_eV": {"rev-vdW-DF2": -3.29, "r²SCAN+rVV10": -3.34, "optB88-vdW": -3.86, "BEEF-vdW": -2.91}, "energy_per_area_in_rev-vdW-DF2_eV_per_nm²": -14.3, "change_of_work_function_eV": {"rev-vdW-DF2": -1.82, "r²SCAN+rVV10": -1.94, "optB88-vdW": -1.81, "BEEF-vdW": -1.76}, "work_function_of_the_clean_slab_eV": {"rev-vdW-DF2": 4.95, "r²SCAN+rVV10": 4.9, "optB88-vdW": 4.92, "BEEF-vdW": 4.93}, "tilt_of_each_tail_degrees": [37], "thickness_Å": 15.2, "gauche_bonds_within_the_cell's_tails": 0, "each_molecule's_bonds_to_the_face_Å": ["O–Al 1.88, O–Al 1.91"], "packings_relaxed_with_the_potential": 240, "DFT's_other_packings_above_it_eV_per_molecule": [0.0, 0.01, 0.06]}, {"molecules_per_nm²": 3.46, "area_per_molecule_Å²": 28.9, "molecules_in_the_cell": 2, "k_points": "4×8", "energy_of_the_equation_per_molecule_eV": {"rev-vdW-DF2": -3.14, "r²SCAN+rVV10": -3.19, "optB88-vdW": -3.68, "BEEF-vdW": -2.82}, "energy_per_area_in_rev-vdW-DF2_eV_per_nm²": -10.9, "change_of_work_function_eV": {"rev-vdW-DF2": -1.21, "r²SCAN+rVV10": -1.32, "optB88-vdW": -1.2, "BEEF-vdW": -1.15}, "work_function_of_the_clean_slab_eV": {"rev-vdW-DF2": 4.92, "r²SCAN+rVV10": 4.87, "optB88-vdW": 4.9, "BEEF-vdW": 4.91}, "tilt_of_each_tail_degrees": [49, 49], "thickness_Å": 13.2, "gauche_bonds_within_the_cell's_tails": 0, "each_molecule's_bonds_to_the_face_Å": ["O–Al 1.86, O–Al 1.89", "O–Al 1.92, O–Al 1.92"], "packings_relaxed_with_the_potential": 239, "DFT's_other_packings_above_it_eV_per_molecule": [0.07, 0.1, 0.18]}], "between_the_densities": {"molecules_per_nm²_with_the_lowest_energy_per_molecule": {"rev-vdW-DF2": 4.33, "r²SCAN+rVV10": 4.33, "optB88-vdW": 4.33, "BEEF-vdW": 4.33}, "one_density_is_within_0.05_eV_of_the_lowest_in_every_method": true, "energy_of_each_added_molecule_eV": {"from 3.46 to 4.33 per nm²": {"rev-vdW-DF2": -3.9, "r²SCAN+rVV10": -3.9, "optB88-vdW": -4.6, "BEEF-vdW": -3.3}}, "note": "An added molecule's energy is a small difference between two layers, which magnifies their errors several times."}, "structure_of_one_layer": {"molecules_per_nm²": 4.33, "cell_Å": [[-2.857, 4.041, 0.0], [-2.857, -4.041, 0.0], [0.0, 0.0, 42.0]], "atoms_Å": ["Ni -2.86 2.02 1.00 held", "Al -4.29 0.00 1.00 held", "Ni 0.00 0.00 3.02 held", "Al -1.43 -2.02 3.02 held", "Ni -2.86 -2.02 5.11", "Al -1.43 0.00 5.01", "Ni -2.84 0.02 6.89", "Al -1.45 2.04 7.38", "Ni -2.86 -2.02 1.00 held", "Al -1.43 0.00 1.00 held", "Ni -2.86 0.00 3.02 held", "Al -1.43 2.02 3.02 held", "Ni -2.86 2.02 5.06", "Al -4.28 0.00 5.02", "Ni -0.02 0.00 6.89", "Al -1.41 -2.02 7.37", "O -4.43 1.99 9.24", "P -5.71 1.74 10.06", "O -7.00 2.08 9.28", "O -5.72 0.24 10.59", "C -5.69 2.72 11.56", "C -4.55 2.39 12.53", "C -4.43 3.47 13.61", "C -3.28 3.23 14.59", "C -3.19 4.33 15.65", "C -2.02 4.15 16.63", "C -1.95 5.25 17.68", "C -0.78 5.09 18.65", "C -0.69 6.19 19.70", "C 0.51 6.03 20.64", "C 0.61 7.15 21.66", "O 1.84 7.12 22.41", "H -5.46 -0.46 9.94", "H -6.68 2.63 12.04", "H -5.61 3.77 11.20", "H -3.60 2.32 11.98", "H -4.73 1.40 12.99", "H -4.30 4.45 13.12", "H -5.39 3.53 14.18", "H -2.33 3.18 14.03", "H -3.40 2.25 15.08", "H -3.10 5.31 15.16", "H -4.13 4.37 16.22", "H -2.10 3.16 17.12", "H -1.07 4.12 16.06", "H -1.88 6.23 17.18", "H -2.90 5.27 18.26", "H -0.84 4.10 19.15", "H 0.17 5.06 18.07", "H -0.64 7.17 19.20", "H -1.63 6.21 20.30", "H 1.44 6.02 20.04", "H 0.45 5.05 21.16", "H -0.26 7.12 22.35", "H 0.61 8.13 21.16", "H 1.87 6.28 22.91"]}, "run_times": ["rev-vdW-DF2 relaxation of a molecule in VASP, with the learned potential PET-MAD-S choosing the steps, 4 runs (41 atoms): 391 to 635 s each on 32 vCPUs (AMD EPYC).", "single points of a molecule in VASP, in rev-vdW-DF2, optB88-vdW, BEEF-vdW (41 atoms): 490 s on 32 vCPUs (AMD EPYC).", "single points of a molecule in VASP, in r²SCAN+rVV10 (41 atoms): 431 s on 32 vCPUs (AMD EPYC).", "rev-vdW-DF2 relaxation of a molecule in VASP, with the learned potential PET-MAD-S choosing the steps (2 atoms): 160 s on 8 vCPUs (AMD EPYC).", "single points of a molecule in VASP, in rev-vdW-DF2, optB88-vdW, BEEF-vdW (2 atoms): 206 s on 8 vCPUs (AMD EPYC).", "single points of a molecule in VASP, in r²SCAN+rVV10 (2 atoms): 183 s on 8 vCPUs (AMD EPYC).", "search over packings with the learned potential PET-MAD-S and D3, 6 runs (28 to 56 atoms): 112 to 416 s each on 16 vCPUs (AMD EPYC, Intel Xeon).", "rev-vdW-DF2 relaxation in VASP, with the learned potential PET-MAD-S choosing the steps, 8 runs (56 to 120 atoms): 1,103 to 10,853 s each on 32 vCPUs (AMD EPYC, Intel Xeon).", "rev-vdW-DF2 relaxation in VASP, with the learned potential PET-MAD-S choosing the steps, 5 runs (16 to 40 atoms): 409 to 1,402 s each on 16 vCPUs (AMD EPYC, Intel Xeon).", "single points in VASP, in rev-vdW-DF2, optB88-vdW, BEEF-vdW, 3 runs (56 to 120 atoms): 933 to 5,283 s each on 32 vCPUs (AMD EPYC, Intel Xeon).", "single points in VASP, in r²SCAN+rVV10, 4 runs (16 to 120 atoms): 2,711 to 11,655 s each on 32 vCPUs (AMD EPYC, Intel Xeon).", "single points in VASP, in rev-vdW-DF2, with spin, 2 runs (56 to 120 atoms): 445 to 1,153 s each on 32 vCPUs (AMD EPYC).", "single points in VASP, in rev-vdW-DF2, optB88-vdW, BEEF-vdW, 3 runs (16 to 40 atoms): 1,875 to 3,992 s each on 16 vCPUs (AMD EPYC).", "search over packings with the learned potential PET-MAD-S and D3, 6 runs (64 to 120 atoms): 327 to 927 s each on 32 vCPUs (AMD EPYC, Intel Xeon)."]}